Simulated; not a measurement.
{"material": "amorphous Si₇₇Y₂₃ oxide", "family": "silicate, aluminate and oxynitride glasses", "design": {"Al": 0, "Mg": 0, "Sr": 0, "La": 0, "Y": 23, "Sc": 0, "Ta": 0, "Ti": 0, "nitrogen": 0}, "nominal_atomic_percent": {"Si": 26.69, "Y": 7.97, "O": 65.34}, "method": "One small cell of this glass, which a learned potential quenched from the melt. r²SCAN in the DFT code relaxed the atoms without spin, in a cell whose volume the potential had set, and HSE06 was run on the result. A gap lies between a cell's highest filled and lowest empty levels at Γ, so tail and defect states count. The formation energy is from the elements' crystals and O₂ and N₂ molecules, with no correction. The quench is many orders of magnitude faster than any real melt's, and the glass has no hydrogen or pores, so a deposited film may be denser or lighter. This composition may crystallise or unmix when it is really melted.", "check_against_measurements": "None of these values has been checked against measurements.", "atoms_in_the_cell": {"O": 51, "Si": 21, "Y": 6}, "shows_crystalline_order": false, "formation_energy_ev_per_atom": -3.082, "r2scan_gap_ev": 5.058, "hse06_gap_ev": 6.16, "relaxation": {"converged": true, "steps": 9, "energy_change_ev": -0.129, "largest_force_left_ev_per_angstrom": 0.019}, "structure_from_the_learned_potential": {"cubic_cell_side_angstrom": 10.443, "positions_angstrom": {"O": [[5.38, 2.47, 4.594], [0.947, 0.203, 10.3], [9.91, 9.835, 5.822], [7.858, 8.277, 5.624], [4.043, 1.025, 6.373], [9.387, 1.153, 8.44], [9.667, 7.967, 7.677], [8.148, 3.647, 7.717], [3.465, 10.397, 9.752], [1.801, 0.593, 7.701], [8.256, 10.292, 0.064], [5.632, 6.996, 9.012], [9.334, 5.366, 1.194], [6.895, 5.025, 5.832], [1.629, 5.12, 5.646], [3.519, 6.58, 6.443], [7.983, 6.009, 9.474], [1.612, 8.673, 8.787], [5.757, 9.831, 0.557], [1.714, 0.827, 5.074], [4.441, 1.727, 0.997], [8.191, 2.604, 5.387], [6.359, 0.206, 5.417], [5.91, 4.235, 9.031], [5.99, 2.231, 7.298], [5.056, 5.27, 3.139], [2.435, 2.875, 3.589], [5.378, 8.214, 5.883], [10.285, 2.19, 4.272], [1.039, 1.085, 2.278], [1.304, 6.285, 7.928], [3.697, 9.788, 2.047], [2.857, 9.145, 6.266], [8.14, 0.962, 3.17], [5.882, 8.47, 3.081], [4.045, 7.215, 1.603], [1.77, 2.669, 0.147], [0.084, 5.217, 3.527], [3.012, 4.305, 7.888], [9.573, 4.745, 5.938], [8.134, 6.259, 3.366], [8.456, 3.633, 2.952], [6.866, 9.622, 7.701], [3.541, 7.952, 4.07], [10.341, 7.208, 5.278], [10.353, 7.072, 9.998], [6.117, 5.655, 0.782], [9.647, 2.007, 0.522], [3.79, 4.569, 1.015], [7.288, 2.136, 9.683], [8.18, 7.839, 0.87]], "Si": [[1.956, 10.184, 9.16], [0.519, 7.502, 8.587], [9.478, 8.329, 6.081], [4.304, 8.409, 2.686], [2.414, 5.507, 7.03], [6.63, 9.259, 6.191], [8.681, 1.255, 9.87], [4.722, 5.74, 1.612], [5.506, 1.55, 5.879], [0.207, 5.614, 5.087], [3.761, 7.961, 5.686], [6.846, 3.01, 8.419], [2.651, 0.286, 6.296], [8.125, 4.099, 6.157], [0.76, 1.583, 0.725], [1.335, 1.76, 3.718], [9.082, 5.139, 2.759], [4.33, 0.132, 0.721], [8.971, 6.586, 0.227], [8.682, 2.303, 3.81], [6.368, 5.726, 9.612]], "Y": [[4.355, 3.086, 2.845], [7.508, 9.674, 2.062], [6.39, 6.517, 4.437], [6.939, 8.688, 9.528], [10.087, 1.308, 6.524], [3.542, 3.326, 9.72]]}}, "structure_relaxed_by_dft": {"cubic_cell_side_angstrom": 10.443, "positions_angstrom": {"O": [[5.436, 2.443, 4.564], [0.933, 0.17, 10.317], [9.839, 9.843, 5.76], [7.836, 8.236, 5.666], [4.058, 1.001, 6.305], [9.4, 1.112, 8.443], [9.69, 8.029, 7.67], [8.162, 3.614, 7.704], [3.477, 10.374, 9.813], [1.859, 0.588, 7.739], [8.276, 10.246, 0.064], [5.644, 6.939, 8.945], [9.325, 5.368, 1.195], [6.857, 4.943, 5.788], [1.61, 5.116, 5.643], [3.497, 6.599, 6.431], [7.992, 5.944, 9.437], [1.639, 8.654, 8.808], [5.762, 9.888, 0.628], [1.669, 0.864, 5.13], [4.402, 1.771, 1.025], [8.213, 2.563, 5.393], [6.398, 0.189, 5.427], [5.908, 4.184, 9.019], [6.014, 2.19, 7.277], [5.089, 5.315, 3.113], [2.473, 2.859, 3.64], [5.359, 8.24, 5.917], [10.302, 2.248, 4.255], [1.05, 1.101, 2.295], [1.268, 6.303, 7.893], [3.709, 9.826, 2.112], [2.81, 9.146, 6.223], [8.173, 0.987, 3.138], [5.928, 8.495, 3.085], [4.119, 7.274, 1.564], [1.746, 2.631, 0.124], [0.084, 5.229, 3.52], [2.998, 4.339, 7.882], [9.533, 4.773, 5.918], [8.145, 6.309, 3.373], [8.426, 3.683, 2.996], [6.876, 9.624, 7.725], [3.593, 7.928, 4.059], [10.324, 7.214, 5.276], [10.324, 7.083, 9.994], [6.114, 5.65, 0.739], [9.643, 1.976, 0.534], [3.773, 4.613, 1.03], [7.3, 2.09, 9.667], [8.104, 7.794, 0.824]], "Si": [[1.976, 10.165, 9.199], [0.505, 7.519, 8.588], [9.465, 8.334, 6.08], [4.355, 8.434, 2.688], [2.395, 5.527, 7.018], [6.629, 9.249, 6.227], [8.688, 1.216, 9.877], [4.74, 5.776, 1.59], [5.538, 1.531, 5.847], [0.187, 5.618, 5.082], [3.758, 7.977, 5.673], [6.858, 2.977, 8.407], [2.65, 0.297, 6.304], [8.108, 4.068, 6.145], [0.755, 1.553, 0.734], [1.341, 1.782, 3.738], [9.077, 5.173, 2.767], [4.328, 0.174, 0.787], [8.934, 6.561, 0.197], [8.698, 2.318, 3.801], [6.374, 5.688, 9.572]], "Y": [[4.375, 3.14, 2.866], [7.589, 9.644, 2.07], [6.403, 6.519, 4.457], [6.812, 8.687, 9.56], [10.052, 1.307, 6.521], [3.5, 3.373, 9.753]]}}, "run_times": ["a learned potential's quench at 7 K/ps in LAMMPS, 4 melts to a run, 4 runs (401 atoms): 3,022 to 4,786 s each on 4 vCPUs (AMD EPYC).", "a learned potential's quench of 6 small cells in LAMMPS (78 atoms): 164 s on 4 vCPUs (AMD EPYC).", "r²SCAN relaxation, 6 runs (78 atoms): 27 to 89 s each on 16 vCPUs (AMD EPYC, Intel Xeon).", "r²SCAN single point, 6 runs (78 atoms): 6 to 11 s each on 16 vCPUs (AMD EPYC, Intel Xeon).", "HSE06 single point, 6 runs (78 atoms): 12 to 35 s each on 16 vCPUs (AMD EPYC, Intel Xeon)."]}